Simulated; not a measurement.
{"material": "Fm-3m SrS(100) on P4₂/nmc HfO₂(100)", "family": "junctions of semiconductors and insulators", "design": {"substrate": "HfO2 P4_2/nmc", "film": "SrS", "fit": 1}, "method": "One abrupt interface between two stoichiometric slabs in vacuum, at 0 K, with the film strained to the substrate. Indices are on the axes of each space group's standard setting. Each crystal was relaxed beforehand in r²SCAN+rVV10 in VASP. The learned potential PET-MAD ranked its faces and endings, and with D3 chose the arrangement, and but for magnetic metals and some other magnets set the film's thinning and inner displacements and each slab's far face, which DFT holds as they are. r²SCAN+rVV10 in our DFT code (PAW, 480 eV, dipole correction) relaxed up to 6 Å on each side of the interface, and the same atoms of each slab alone, for up to three pairs of endings. The values are those of the pair with the highest work of separation less the cost of its two cuts, which is the potential's less what the bare slabs gain in DFT. Band edges are those of the unstrained bulk crystals in HSE06, plus any spin–orbit shift from r²SCAN in VASP, lined up by the atoms' potentials in each slab's middle, and followed to the interface along any field there.", "check_against_measurements": {"summary": "The valence offsets were compared with published measurements on 103 pairs, whatever face was measured, and the conduction offsets on 40, many of them derived from measured gaps. They were 0.91 and 0.93 eV off (root mean square). Half of the valence offsets were within 0.38 eV, but 19 missed by over 1 eV, and the worst by 3.9 eV. Sorted afterwards, those with a face that is said to be made neutral by a partly filled plane, or with a warning of a field, did no better than predicting no change, and those with a gap of over 6 eV were about 1.2 eV off. The work and the dipole are unchecked. About a fifth of the library was added after this comparison: most of its magnets, ordered alloys and semimetals, every crystal of over 24 atoms, and those with Pr, Nd or a noble gas.", "properties": {"valence offset": {"bar": "missed, with a mean error in a change of 0.92 eV, against a bar of 0.35 and 1.76 for predicting no change", "least_change_taken_as_resolved": "0.95 eV"}, "conduction offset": {"bar": "missed, with a mean error in a change of 0.70 eV, against a bar of 0.35 and 1.42 for predicting no change", "least_change_taken_as_resolved": "0.95 eV"}}}, "known_limit": "Our DFT code often warns that a k-mesh, which is shifted off Γ, lacks the crystal's symmetry. For 107 bulk crystals with that warning, the HSE06 gaps were within 0.1 eV of VASP's. Its effect on the slabs is untested.", "warnings": ["Nothing tests how far the two crystals would react in time, or whether this interface could be grown. Other faces, endings or oxygen contents can give very different values."], "substrate": {"formula": "HfO2", "space_group": "P4_2/nmc", "lattice_lengths_A": [3.564, 3.564, 5.152], "face": "(100)", "cells_in_the_ending": 1, "outer_planes_before_relaxing": "HfO₂, HfO₂ at 1.8 Å", "on_the_relaxed_bare_face": "each element's outermost atom lies at a depth of 0.0 Å for O and 0.3 Å for Hf", "hse06_gap_eV": 6.3, "r2scan_rvv10_gap_without_spin_orbit_coupling_eV": 5.16, "spin_orbit_coupling_included": true, "bare_ionisation_energy_eV": 7.18, "bare_electron_affinity_eV": 0.88}, "film": {"formula": "SrS", "space_group": "Fm-3m", "lattice_lengths_A": [6.025, 6.025, 6.025], "face": "(100)", "cells_in_the_ending": 1, "outer_planes_before_relaxing": "SrS, SrS at 3.0 Å", "on_the_relaxed_bare_face": "each element's outermost atom lies at a depth of 0.0 Å for S and 0.1 Å for Sr", "note": "The lattice lengths are the unstrained crystal's, and the bare levels the strained film's.", "hse06_gap_eV": 3.42, "r2scan_rvv10_gap_without_spin_orbit_coupling_eV": 2.86, "spin_orbit_coupling_included": true, "bare_ionisation_energy_eV": 5.16, "bare_electron_affinity_eV": 1.74}, "fit": "5 cells of SrS(100) on 5 of HfO₂(100), with [001] along [011], in 91.8 Å² and 225 atoms; the film is strained by +4.8% and −3.5% in the plane and +0.0% along its normal", "values": {"valence_offset_eV": 1.64, "conduction_offset_eV": -1.24, "work_of_separation_J_per_m2": 0.95, "shortest_distance_across_A": 2.47, "interface_dipole_eV": -0.38, "alignment": "straddling (type I), with the lower conduction edge in SrS and the higher valence edge in SrS"}, "standard_errors": {}, "definitions": {"valence_offset_eV": "The film's valence edge less the substrate's.", "conduction_offset_eV": "The film's conduction edge less the substrate's.", "work_of_separation_J_per_m2": "The energy to part the interface into two relaxed slabs, with the film still strained.", "shortest_distance_across_A": "The shortest distance between an atom of the substrate and one of the film.", "interface_dipole_eV": "How far joining raises the film's levels against the substrate's, from where a common vacuum level puts them."}, "search": ["the learned potential PET-MAD, with D3's dispersion, relaxed 32 placings, and has a work of separation of 0.97 J/m² for this one", "HfO₂ ends, before relaxing and in one cell of its face, in HfO₂, HfO₂ at 1.8 Å", "SrS ends, before relaxing and in one cell of its face, in SrS, SrS at 3.0 Å"], "other_endings": [], "bonding": "shortest distance across 2.47 Å (Sr–O, the film's atom first); contacts within 1.17 times their covalent radii and 0.7 Å of both atoms' shortest: Sr–O 6.5 per nm² at 2.47–2.70 Å, S–Hf 4.4 per nm² at 2.63–2.96 Å, Sr–Hf 1.1 per nm² at 3.36 Å", "structure": {"cell_A": [[3.564, 5.152, 0.0], [-10.693, 10.305, 0.0], [0.0, 0.0, 50.4]], "symbols": "Hf O O Hf O O Hf O O Hf O O Hf O O Hf O O Hf O O Hf O O Hf O O Hf O O Hf O O Hf O O Hf O O Hf O O Hf O O Hf O O Hf O O Hf O O Hf O O Hf O O Hf O O Hf O O Hf O O Hf O O Hf O O Hf O O Hf O O Hf O O Hf O O Hf O O Hf O O Hf O O Hf O O Hf O O Hf O O Hf O O Hf O O Hf O O Hf O O Hf O O Hf O O Hf O O Hf O O Hf O O Hf O O Hf O O Hf O O Hf O O Hf O O Hf O O Hf O O Hf O O Hf O O Hf O O Hf O O Sr S Sr S Sr S Sr S Sr S Sr S Sr S Sr S Sr S Sr S Sr S Sr S Sr S Sr S Sr S Sr S Sr S Sr S Sr S Sr S Sr S Sr S Sr S Sr S Sr S Sr S Sr S Sr S Sr S Sr S", "substrate_atoms": 165, "positions_from_the_learned_potential_A": [[-7.13, 12.35, 7.72], [-5.35, 11.22, 7.38], [-5.35, 13.65, 7.44], [-5.35, 9.83, 8.98], [-7.13, 11.0, 9.23], [-7.13, 13.62, 9.28], [-7.13, 12.83, 11.21], [-5.35, 11.87, 11.2], [-8.91, 9.29, 11.04], [-5.35, 10.3, 12.88], [-7.13, 11.34, 12.88], [-7.13, 13.92, 12.88], [-7.13, 12.88, 14.66], [-5.35, 11.84, 14.66], [-8.91, 9.27, 14.66], [-5.35, 10.3, 16.45], [-7.13, 11.34, 16.45], [-7.13, 13.92, 16.45], [-7.13, 12.88, 18.23], [-5.35, 11.84, 18.23], [-8.91, 9.27, 18.23], [-5.35, 10.3, 20.01], [-7.13, 11.34, 20.01], [-7.13, 13.92, 20.01], [-7.13, 12.85, 21.72], [-5.37, 11.9, 21.64], [-8.96, 9.3, 21.81], [-5.33, 9.95, 23.8], [-7.04, 11.22, 23.62], [-7.17, 13.8, 23.55], [-6.96, 12.69, 25.18], [-5.26, 11.43, 25.38], [-8.75, 8.77, 25.18], [-3.56, 7.2, 7.72], [-1.78, 6.06, 7.38], [-1.78, 8.49, 7.44], [-1.78, 4.68, 8.98], [-3.56, 5.85, 9.23], [-3.57, 8.47, 9.28], [-3.56, 7.67, 11.21], [-1.78, 6.72, 11.2], [-1.78, 9.29, 11.04], [-1.78, 5.15, 12.88], [-3.56, 6.19, 12.88], [-3.56, 8.77, 12.88], [-3.56, 7.73, 14.66], [-1.78, 6.69, 14.66], [-1.78, 9.27, 14.66], [-1.78, 5.15, 16.45], [-3.56, 6.19, 16.45], [-3.56, 8.77, 16.45], [-3.56, 7.73, 18.23], [-1.78, 6.69, 18.23], [-1.78, 9.27, 18.23], [-1.78, 5.15, 20.01], [-3.56, 6.19, 20.01], [-3.56, 8.77, 20.01], [-3.56, 7.7, 21.7], [-1.77, 6.7, 21.78], [-1.78, 9.28, 21.85], [-1.81, 4.78, 23.89], [-3.65, 5.89, 23.71], [-3.58, 8.51, 23.67], [-3.73, 7.2, 25.27], [-1.89, 6.15, 25.54], [-1.93, 8.61, 25.6], [-7.13, 7.2, 7.72], [-5.35, 6.06, 7.38], [-5.35, 8.49, 7.44], [-1.78, 9.83, 8.98], [-3.56, 11.0, 9.23], [-7.13, 8.47, 9.28], [-7.13, 7.67, 11.21], [-5.35, 6.72, 11.2], [-5.35, 9.29, 11.04], [-1.78, 10.3, 12.88], [-3.56, 11.34, 12.88], [-7.13, 8.77, 12.88], [-7.13, 7.73, 14.66], [-5.35, 6.69, 14.66], [-5.35, 9.27, 14.66], [-1.78, 10.3, 16.45], [-3.56, 11.34, 16.45], [-7.13, 8.77, 16.45], [-7.13, 7.73, 18.23], [-5.35, 6.69, 18.23], [-5.35, 9.27, 18.23], [-1.78, 10.3, 20.01], [-3.56, 11.34, 20.01], [-7.13, 8.77, 20.01], [-7.12, 7.62, 21.63], [-5.32, 6.74, 21.65], [-5.2, 9.33, 21.81], [-1.84, 9.82, 23.9], [-3.57, 11.11, 23.41], [-7.04, 8.67, 23.38], [-7.15, 7.37, 24.89], [-5.57, 6.13, 25.39], [-5.45, 8.6, 25.37], [-0.0, 2.05, 7.72], [-8.91, 11.22, 7.38], [1.78, 3.34, 7.44], [-8.91, 9.83, 8.98], [0.0, 0.69, 9.23], [-0.0, 3.31, 9.28], [0.0, 2.52, 11.21], [-8.91, 11.87, 11.2], [1.78, 4.14, 11.04], [-8.91, 10.3, 12.88], [0.0, 1.04, 12.88], [0.0, 3.61, 12.88], [0.0, 2.58, 14.66], [-8.91, 11.84, 14.66], [1.78, 4.11, 14.66], [-8.91, 10.3, 16.45], [0.0, 1.04, 16.45], [0.0, 3.61, 16.45], [0.0, 2.58, 18.23], [-8.91, 11.84, 18.23], [1.78, 4.11, 18.23], [-8.91, 10.3, 20.01], [0.0, 1.04, 20.01], [0.0, 3.61, 20.01], [-0.01, 2.58, 21.76], [-8.93, 11.85, 21.84], [1.72, 4.14, 21.83], [-8.82, 10.15, 23.68], [0.09, 0.85, 23.82], [-0.0, 3.42, 23.68], [0.15, 2.28, 25.36], [-8.69, 11.5, 25.6], [1.86, 3.68, 25.46], [-0.0, 7.2, 7.72], [1.78, 6.06, 7.38], [-1.78, 3.34, 7.44], [1.78, 4.68, 8.98], [0.0, 5.85, 9.23], [-0.0, 8.47, 9.28], [0.0, 7.67, 11.21], [1.78, 6.72, 11.2], [-1.78, 4.14, 11.04], [1.78, 5.15, 12.88], [-0.0, 6.19, 12.88], [-3.56, 3.61, 12.88], [0.0, 7.73, 14.66], [1.78, 6.69, 14.66], [-1.78, 4.11, 14.66], [1.78, 5.15, 16.45], [-0.0, 6.19, 16.45], [-3.56, 3.61, 16.45], [0.0, 7.73, 18.23], [1.78, 6.69, 18.23], [-1.78, 4.11, 18.23], [1.78, 5.15, 20.01], [-0.0, 6.19, 20.01], [-3.56, 3.61, 20.01], [-0.01, 7.7, 21.74], [1.79, 6.7, 21.89], [-1.81, 4.12, 21.87], [1.82, 4.92, 23.82], [-0.04, 5.92, 23.81], [-0.09, 8.52, 23.7], [-0.05, 7.3, 25.37], [1.84, 6.28, 25.53], [-1.85, 3.56, 25.52], [-5.26, 10.03, 42.97], [-2.77, 8.48, 43.02], [-7.04, 7.46, 40.04], [-5.26, 10.03, 40.02], [-5.26, 10.03, 37.02], [-7.05, 7.45, 37.02], [-7.05, 7.45, 34.01], [-5.26, 10.03, 34.01], [-5.25, 10.04, 31.08], [-7.03, 7.47, 31.08], [-6.97, 7.5, 28.26], [-5.24, 10.05, 28.29], [-5.98, 14.15, 42.97], [-7.05, 7.45, 43.02], [-7.75, 11.58, 40.04], [-5.98, 14.15, 40.02], [-5.98, 14.15, 37.02], [-7.76, 11.57, 37.02], [-7.76, 11.57, 34.01], [-5.98, 14.15, 34.01], [-6.14, 13.99, 30.98], [-7.9, 11.42, 31.04], [-8.01, 11.15, 28.06], [-6.29, 13.67, 27.96], [-0.27, 6.94, 42.97], [2.22, 5.39, 43.02], [-2.05, 4.37, 40.04], [-0.27, 6.94, 40.02], [-0.27, 6.94, 37.02], [-2.06, 4.36, 37.02], [-2.06, 4.36, 34.01], [-0.27, 6.94, 34.01], [-0.21, 6.99, 30.97], [-2.0, 4.44, 30.96], [-1.94, 4.63, 27.72], [-0.12, 7.15, 27.99], [0.44, 2.81, 42.97], [-7.76, 11.57, 43.02], [2.23, 5.4, 40.04], [0.44, 2.81, 40.02], [0.44, 2.82, 37.02], [2.22, 5.39, 37.02], [2.22, 5.39, 34.01], [0.44, 2.82, 34.01], [0.35, 2.74, 30.97], [2.15, 5.29, 30.96], [2.06, 5.07, 27.69], [0.22, 2.55, 27.98], [-4.55, 5.9, 42.97], [-2.06, 4.36, 43.02], [-2.76, 8.49, 40.04], [-4.55, 5.9, 40.02], [-4.55, 5.91, 37.02], [-2.77, 8.48, 37.02], [-2.77, 8.48, 34.01], [-4.55, 5.91, 34.01], [-4.39, 6.06, 31.01], [-2.63, 8.65, 31.05], [-2.52, 8.94, 28.04], [-4.21, 6.41, 28.01]], "relaxed_positions_A": [[-7.13, 12.35, 7.72], [-5.35, 11.22, 7.38], [-5.35, 13.65, 7.44], [-5.35, 9.83, 8.98], [-7.13, 11.0, 9.23], [-7.13, 13.62, 9.28], [-7.13, 12.83, 11.21], [-5.35, 11.87, 11.2], [-8.91, 9.29, 11.04], [-5.35, 10.3, 12.88], [-7.13, 11.34, 12.88], [-7.13, 13.92, 12.88], [-7.13, 12.88, 14.66], [-5.35, 11.84, 14.66], [-8.91, 9.27, 14.66], [-5.35, 10.3, 16.45], [-7.13, 11.34, 16.45], [-7.13, 13.92, 16.45], [-7.13, 12.88, 18.23], [-5.35, 11.84, 18.23], [-8.91, 9.27, 18.23], [-5.35, 10.3, 20.01], [-7.13, 11.34, 20.01], [-7.13, 13.92, 20.01], [-7.13, 12.85, 21.73], [-5.37, 11.9, 21.63], [-8.96, 9.3, 21.81], [-5.33, 9.96, 23.81], [-7.04, 11.23, 23.6], [-7.17, 13.81, 23.56], [-6.96, 12.69, 25.19], [-5.26, 11.42, 25.36], [-8.75, 8.77, 25.17], [-3.56, 7.2, 7.72], [-1.78, 6.06, 7.38], [-1.78, 8.49, 7.44], [-1.78, 4.68, 8.98], [-3.56, 5.85, 9.23], [-3.57, 8.47, 9.28], [-3.56, 7.67, 11.21], [-1.78, 6.72, 11.2], [-1.78, 9.29, 11.04], [-1.78, 5.15, 12.88], [-3.56, 6.19, 12.88], [-3.56, 8.77, 12.88], [-3.56, 7.73, 14.66], [-1.78, 6.69, 14.66], [-1.78, 9.27, 14.66], [-1.78, 5.15, 16.45], [-3.56, 6.19, 16.45], [-3.56, 8.77, 16.45], [-3.56, 7.73, 18.23], [-1.78, 6.69, 18.23], [-1.78, 9.27, 18.23], [-1.78, 5.15, 20.01], [-3.56, 6.19, 20.01], [-3.56, 8.77, 20.01], [-3.56, 7.71, 21.71], [-1.78, 6.7, 21.77], [-1.78, 9.28, 21.85], [-1.81, 4.79, 23.88], [-3.65, 5.9, 23.69], [-3.57, 8.52, 23.67], [-3.73, 7.19, 25.26], [-1.89, 6.15, 25.51], [-1.9, 8.61, 25.59], [-7.13, 7.2, 7.72], [-5.35, 6.06, 7.38], [-5.35, 8.49, 7.44], [-1.78, 9.83, 8.98], [-3.56, 11.0, 9.23], [-7.13, 8.47, 9.28], [-7.13, 7.67, 11.21], [-5.35, 6.72, 11.2], [-5.35, 9.29, 11.04], [-1.78, 10.3, 12.88], [-3.56, 11.34, 12.88], [-7.13, 8.77, 12.88], [-7.13, 7.73, 14.66], [-5.35, 6.69, 14.66], [-5.35, 9.27, 14.66], [-1.78, 10.3, 16.45], [-3.56, 11.34, 16.45], [-7.13, 8.77, 16.45], [-7.13, 7.73, 18.23], [-5.35, 6.69, 18.23], [-5.35, 9.27, 18.23], [-1.78, 10.3, 20.01], [-3.56, 11.34, 20.01], [-7.13, 8.77, 20.01], [-7.13, 7.62, 21.64], [-5.32, 6.74, 21.63], [-5.2, 9.33, 21.81], [-1.84, 9.82, 23.9], [-3.57, 11.13, 23.39], [-7.04, 8.68, 23.38], [-7.14, 7.37, 24.87], [-5.57, 6.12, 25.38], [-5.45, 8.59, 25.36], [-0.0, 2.05, 7.72], [-8.91, 11.22, 7.38], [1.78, 3.34, 7.44], [-8.91, 9.83, 8.98], [0.0, 0.69, 9.23], [-0.0, 3.31, 9.28], [0.0, 2.52, 11.21], [-8.91, 11.87, 11.2], [1.78, 4.14, 11.04], [-8.91, 10.3, 12.88], [0.0, 1.04, 12.88], [0.0, 3.61, 12.88], [0.0, 2.58, 14.66], [-8.91, 11.84, 14.66], [1.78, 4.11, 14.66], [-8.91, 10.3, 16.45], [0.0, 1.04, 16.45], [0.0, 3.61, 16.45], [0.0, 2.58, 18.23], [-8.91, 11.84, 18.23], [1.78, 4.11, 18.23], [-8.91, 10.3, 20.01], [0.0, 1.04, 20.01], [0.0, 3.61, 20.01], [-0.0, 2.57, 21.76], [-8.92, 11.86, 21.81], [1.73, 4.14, 21.83], [-8.82, 10.15, 23.69], [0.08, 0.86, 23.77], [-0.0, 3.44, 23.67], [0.13, 2.27, 25.34], [-8.7, 11.49, 25.56], [1.85, 3.67, 25.46], [-0.0, 7.2, 7.72], [1.78, 6.06, 7.38], [-1.78, 3.34, 7.44], [1.78, 4.68, 8.98], [0.0, 5.85, 9.23], [-0.0, 8.47, 9.28], [0.0, 7.67, 11.21], [1.78, 6.72, 11.2], [-1.78, 4.14, 11.04], [1.78, 5.15, 12.88], [0.0, 6.19, 12.88], [-3.56, 3.61, 12.88], [0.0, 7.73, 14.66], [1.78, 6.69, 14.66], [-1.78, 4.11, 14.66], [1.78, 5.15, 16.45], [0.0, 6.19, 16.45], [-3.56, 3.61, 16.45], [0.0, 7.73, 18.23], [1.78, 6.69, 18.23], [-1.78, 4.11, 18.23], [1.78, 5.15, 20.01], [0.0, 6.19, 20.01], [-3.56, 3.61, 20.01], [-0.01, 7.7, 21.75], [1.78, 6.7, 21.85], [-1.81, 4.12, 21.86], [1.82, 4.91, 23.83], [-0.03, 5.94, 23.78], [-0.09, 8.52, 23.69], [-0.05, 7.3, 25.35], [1.84, 6.27, 25.51], [-1.84, 3.56, 25.51], [-5.27, 10.01, 42.96], [-2.78, 8.46, 43.01], [-7.05, 7.44, 40.03], [-5.27, 10.01, 40.01], [-5.27, 10.01, 37.01], [-7.06, 7.43, 37.01], [-7.06, 7.43, 34.0], [-5.27, 10.01, 34.0], [-5.26, 10.02, 31.07], [-7.05, 7.45, 31.05], [-6.99, 7.48, 28.23], [-5.26, 10.04, 28.27], [-5.99, 14.13, 42.96], [-7.06, 7.43, 43.01], [-7.76, 11.56, 40.03], [-5.99, 14.13, 40.01], [-5.99, 14.13, 37.01], [-7.77, 11.56, 37.01], [-7.77, 11.56, 34.0], [-5.99, 14.13, 34.0], [-6.14, 13.98, 30.99], [-7.91, 11.4, 31.01], [-8.04, 11.11, 28.04], [-6.32, 13.63, 27.92], [-0.28, 6.92, 42.96], [2.21, 5.37, 43.01], [-2.06, 4.35, 40.03], [-0.28, 6.92, 40.01], [-0.28, 6.92, 37.01], [-2.07, 4.34, 37.01], [-2.07, 4.34, 34.0], [-0.28, 6.92, 34.0], [-0.22, 6.98, 30.97], [-2.02, 4.42, 30.93], [-1.94, 4.61, 27.73], [-0.12, 7.13, 27.97], [0.43, 2.79, 42.96], [-7.77, 11.55, 43.01], [2.22, 5.38, 40.03], [0.43, 2.79, 40.01], [0.43, 2.8, 37.01], [2.21, 5.37, 37.01], [2.21, 5.37, 34.0], [0.43, 2.8, 34.0], [0.35, 2.72, 30.97], [2.15, 5.28, 30.93], [2.03, 5.05, 27.7], [0.21, 2.53, 27.96], [-4.56, 5.89, 42.96], [-2.07, 4.34, 43.01], [-2.77, 8.47, 40.03], [-4.56, 5.89, 40.01], [-4.56, 5.89, 37.01], [-2.78, 8.46, 37.01], [-2.78, 8.46, 34.0], [-4.56, 5.89, 34.0], [-4.41, 6.04, 31.01], [-2.64, 8.63, 31.02], [-2.51, 8.94, 28.03], [-4.2, 6.4, 27.98]], "largest_force_eV_per_A": 0.009}, "run_times": ["structure search with the learned potential PET-MAD and D3 (225 atoms): 410 s on 16 vCPUs (Intel Xeon).", "r²SCAN+rVV10 potentials and edges of a bulk crystal in our DFT code, 2 runs (2 to 6 atoms): 4 s each on 16 vCPUs (AMD EPYC).", "HSE06 band edges of a bulk crystal in our DFT code, 2 runs (2 to 6 atoms): 4 to 7 s each on 16 vCPUs (AMD EPYC).", "r²SCAN+rVV10 relaxation of a slab in our DFT code, 3 runs (60 to 225 atoms): 40 to 2,817 s each on 16 vCPUs (AMD EPYC, Intel Xeon).", "r²SCAN+rVV10 single point of a slab in our DFT code, 3 runs (60 to 225 atoms): 48 to 424 s each on 16 vCPUs (AMD EPYC, Intel Xeon)."]}